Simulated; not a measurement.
{"formula": "RbBiNb2O7", "space_group": "Pmc2_1", "property": "effective masses", "method": {"name": "r²SCAN without spin–orbit coupling or phonons, as the bare bands' conductivity masses, averaged over each edge's carriers at 300 K", "program": "The DFT code and BoltzTraP2 26.3.1", "known_error": "We have no test on bands as narrow as its holes', whose masses depend strongly on the functional, and whose real carriers often hop as small polarons, while in our tests the electrons' masses of 12 semiconductors were 8% off HSE06's."}, "notes": ["A carrier's mass is the harmonic mean over directions.", "The distance to the next band is the least at one k-point, among the states within 0.1 eV of the edge.", "Values are capped at 50 mₑ. A heavier mass is only rough, and the interpolation's noise can make it far too light.", "Coordinates of k are in the reciprocal axes of the conventional cell."], "structure": {"cell": {"a": 11.365, "b": 5.372, "c": 5.448}, "sites": [["Rb", "2a", 0, 0.2464, 0], ["Bi", "2b", 0.5, 0.2259, 0.0544], ["Nb", "4c", 0.2872, 0.2539, 0.49], ["O", "2b", 0.5, 0.1758, 0.4536], ["O", "4c", 0.1326, 0.2768, 0.4956], ["O", "4c", 0.3119, 0.0592, 0.1679], ["O", "4c", 0.3372, 0.4618, 0.7648]], "relaxed_in": "r²SCAN", "starting_structure": "a guess, made by putting other elements into another crystal's structure, and relaxing or resizing it with learned potentials"}, "values": {"electron_mass_mₑ": 0.88, "electron_masses_by_direction_mₑ": {"along c": 0.52, "along b": 0.67, "along a": "over 50"}, "electron_density_of_states_mass_mₑ": 2.5, "effective_density_of_conduction_states_at_300_K_per_cm3": 9.9e+19, "conduction_bottom_at": "Γ", "distance_to_the_next_conduction_band_eV": 0.0, "hole_mass_mₑ": 8.2, "hole_masses_by_direction_mₑ": {"along b": 5.5, "along c": 5.8, "along a": "over 50"}, "hole_density_of_states_mass_mₑ": 11, "effective_density_of_valence_states_at_300_K_per_cm3": 9.7e+20, "valence_top_at": "near k = (0.5, 0.5, 0.2)", "distance_to_the_next_valence_band_eV": 0.04}, "ground_state": {"method": "r²SCAN", "program": "dft", "energy_above_hull_meV_per_atom": 0, "magnetic_order": "none"}, "notes_on_the_results": {"notes": ["Electrons, whose edge lies at Γ: 0.52 mₑ along c, 0.67 along b and 3600 along a, with a harmonic mean of 0.88. Their density-of-states mass, with all bands and valleys, is 2.50 mₑ. At the edge's own wavevector, the next band lies 0.01 eV higher. Among the states within 0.1 eV of the edge, that vertical distance falls to zero.", "Holes, whose edge lies at a point near k = (0.5, 0.5, 0.2): 5.55 mₑ along b, 5.77 along c and 75 along a, with a harmonic mean of 8.17. Their density-of-states mass, with all bands and valleys, is 11.5 mₑ. At the edge's own wavevector, the next band lies 0.34 eV lower. Among the states within 0.1 eV of the edge, that vertical distance falls to about 0.04 eV.", "The remaining notes are on the crystal's structure and ground state.", "Without spin–orbit coupling, a wide gap in r²SCAN of an oxide of Bi is typically within about 10% of the measured edge of absorption."]}, "run_times": {"this_property": ["r²SCAN single point with band energies, 5 runs (22 atoms, 36 k-points): from 14 s (bands at 40 k-points) to 95 s (bands at 320 k-points) on 16 vCPUs, summing to 4.2 min.", "r²SCAN single point with band energies (22 atoms, 36 k-points, bands at 2 k-points): 24 s on 4 vCPUs (Intel Xeon).", "BoltzTraP2, band interpolation and Boltzmann transport (22 atoms, 6 bands, 472 irreducible k-points): 4 s on 4 vCPUs (AMD EPYC).", "Together these used 70 vCPU-minutes."]}}